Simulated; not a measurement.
{"formula": "Sc8CoIn3", "space_group": "P6_3mc", "property": "magnetic ground state among collinear orders", "method": {"name": "r²SCAN", "program": "dft", "known_error": "On metals of V to Ni other than oxides and halides in our tests, it told rightly whether a magnet has a net moment or is an antiferromagnet in 82 of 96, made strong magnets' net moments 14% too large on average, and gave moments to 13 of 22 that have no magnetic order. Its competing phases and elements may have used any of our builds. Put on one zero, their energies agreed within 0.13 meV per atom in nine of ten, but about one magnetic run in fifty ended in another state."}, "notes": ["The moments are spins alone, and a site's is that within a sphere whose radius is about 0.4 of its atom's shortest bond.", "A label such as Sc2 counts that element's sites, in the structure's order.", "Plain r²SCAN's moments in the antiferromagnetic metals that we tested were about right where the measured ones are large, but 1 to 2 μB too high where those are about 2 μB or less. Plain r²SCAN also gives moments, small or large, to many metals that have no magnetic order."], "caution": "Some of these results are doubtful; see the notes after them.", "structure": {"cell": {"a": 9.706, "c": 6.484}, "sites": [["Sc", "2a", 0, 0, 0], ["Sc", "2b", "1/3", "2/3", 0.102], ["Sc", "6c", 0.1798, 0.8202, 0.7756], ["Sc", "6c", 0.469, 0.531, 0.4923], ["Co", "2b", "1/3", "2/3", 0.7125], ["In", "6c", 0.1633, 0.8367, 0.245]], "relaxed_in": "r²SCAN", "starting_structure": "a guess, made by putting other elements into another crystal's structure, and relaxing or resizing it with learned potentials"}, "values": {"magnetic_order": "antiferromagnetic", "kind_of_order_is_decided_in_this_method": false, "net_moment_μB_per_formula_unit": 0.0, "site_moments_μB": {"Sc2": [0.06, -0.06], "Sc3": [0.06, -0.06], "Sc4": [0.07, -0.07], "Co": [0.82, -0.82]}, "list_of_orders": [{"order": "the ground state's order (spins opposed in 5/8 of the Co–Co pairs at 6.48 Å)", "energy_meV_per_magnetic_atom": -2.5}, {"order": "spins opposed in 3/4 of the Co–Co pairs at 6.48 Å", "energy_meV_per_magnetic_atom": -0.5}, {"order": "spins opposed in half of the Co–Co pairs at 6.48 Å", "energy_meV_per_magnetic_atom": -0.1}, {"order": "parallel spins on Co", "energy_meV_per_magnetic_atom": 0}]}, "ground_state": {"method": "r²SCAN", "program": "dft", "energy_above_hull_meV_per_atom": 0}, "notes_on_the_results": {"notes": ["By their coarse meshes of k-points, the list's energies can be several meV off.", "The magnetic order is undecided, since the lowest states are too close to rank with confidence. The values are for one of them. Spins are opposed in 5/8 of the Co–Co pairs at 6.48 Å. The spins form (001) layers 3.2 Å apart, two up and two down.", "This is the lowest state found from six collinear starts. The list's distances and energies, per Co, are from rougher runs with fewer k-points, on the structure relaxed from parallel spins. With the full k-points, and relaxed only where that promised a gain, this state lies 2.1 meV per Co below the state whose large Co spins are parallel. Relaxing this order promised next to no gain, so its structure is the one to which the parallel start relaxed. The list leaves out further states, from +0.6 up."]}}